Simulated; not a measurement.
{"formula": "CsNiUTe3", "space_group": "Cmcm", "property": "Bader charges", "method": {"name": "r²SCAN+rVV10, with Bader's analysis of the density", "program": "our DFT code", "known_error": "In our tests on over 100 crystals, our DFT code's and VASP's mean charges of an element differed by 0.01 e in the median, and by about 0.3 e at most, in perchlorates, where our DFT code's match a calculation with all the electrons."}, "notes": ["Sites are numbered by element in the order of the structure's list, and are given only where an element's atoms differ by 0.05 e or more.", "A Bader charge is not an oxidation state: in a salt it's usually smaller, and in an alloy it also counts how the atoms share the space.", "Our own script averages the atoms' charges, and gives any maximum of the density on a bond between two like atoms of a non-metal or metalloid to those atoms.", "Electrons between the atoms, as in an electride, count as an atom's unless the density has a maximum there.", "The values leave out spin–orbit coupling.", "The remaining notes are on the crystal's structure and ground state.", "A partly filled 5f shell has several states in r²SCAN, and a calculation can end in one that is up to 0.1 eV per atom above the lowest, with another gap and another ranking of the magnetic orders. In our tests, r²SCAN's volumes for metals with moments on uranium ran from 4% too small to 7% too large.", "DFT can miss strong correlation in the 5f bands of uranium, so the real states at the Fermi level may be quite different.", "r²SCAN+rVV10 can give a metal moments that are too large, or that the real one lacks, and can choose the wrong order."], "caution": "The crystal's structure or ground state is in some doubt; see the notes after the results.", "values": {"mean_charges_e": {"Cs": 0.77, "Ni": 0.13, "U": 1.7, "Te": -0.87}, "charges_of_unlike_sites_e": {"Te1": -0.8, "Te2": -0.9}, "mean_basin_volumes_Å3": {"Cs": 38.1, "Ni": 16.2, "U": 22.1, "Te": 42.6}}, "structure": {"cell": {"a": 4.244, "b": 16.829, "c": 11.428}, "sites": [["Cs", "4c", 0, 0.2614, 0.25], ["Ni", "4c", 0, 0.535, 0.25], ["U", "4a", 0, 0, 0], ["Te", "4c", 0, 0.9465, 0.25], ["Te", "8f", 0, 0.3769, 0.5651]], "relaxed_in": "r²SCAN+rVV10", "starting_structure": "a guess, made by putting other elements into another crystal's structure, and relaxing or resizing it with learned potentials"}, "ground_state": {"method": "r²SCAN+rVV10", "program": "our DFT code", "energy_above_hull_meV_per_atom": 6, "magnetic_order": "antiferromagnetic", "kind_of_order_is_decided_in_this_method": false}, "notes_on_the_results": {"notes": ["The remaining notes are on the crystal's structure and ground state.", "The ground state's moments on uranium are the spins alone, without the orbital moments that spin–orbit coupling brings. The real moments on uranium, and their order, may be quite different, and in many such metals they vanish.", "The magnetic order is undecided, since the lowest states are too close to rank with confidence."]}, "run_times": {"this_property": ["Our DFT code, r²SCAN+rVV10 single point with Bader charges (24 atoms, 120 k-points, spin-polarised): 4.2 min on 16 vCPUs (Intel Xeon)."]}}